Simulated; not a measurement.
{"film": "amorphous InGaZnO₄ of low density (4.75 g/cm³)", "defect": "one added F", "series": "Added F atoms in amorphous InGaZnO₄ of low density (4.75 g/cm³), from site to site", "method": "Plane-wave PAW DFT in our DFT code, at the one k-point (¼, ¼, ¼) and at the film's own fixed lattice. r²SCAN found the structures, with the middle of a smooth cutoff at 330 eV in the searches and then at 540 eV. HSE06, DD-PBE0 and HISS are single points at those structures, at 510 eV. DD-PBE0 has 1/ε∞ = 0.337 of exact exchange, by the film's calculated ε∞, and HISS is a double range-separated hybrid. An even number of electrons was relaxed without spin, and then tested for a lower magnetic state in r²SCAN, but not in the hybrids. \"HSE06, relaxed\" is no single point, but has each structure converged again in HSE06. At each charge DFT relaxed starting structures about the site. Where a first round of those gave a form of the wanted sort, with an even number of electrons, a learned potential proposed more. The lowest form of that sort was taken, which needn't be the lowest in the cell. Where hops were searched, it then settled, step by step, into any lower minimum that it reaches with its charge kept, either over less than 0.2 eV or, if that minimum is no hop away, by a way no higher than its lowest hop. The film wasn't annealed about it. Only the ion F⁻ was searched, between the film's atoms or in the place of an O that it pushes out. The first starts lay within about 3.5 Å of the chosen O, and were followed wherever they relaxed to. A hop moves the defect by over 1.5 Å, or changes which anions are bonded to each other. It keeps its charge all the way, and in r²SCAN has a barrier back of at least 0.15 eV. Ways on which the charge leaves for a band weren't aimed at, and don't count. A move of under 2.5 Å counts only if the ion both loses a metal and gains one. Changing places with an O was hardly searched. A hop may only cross the void that it's in, and leaving that can take several times as much, so the lowest doesn't show how mobile it is. A hop's barrier is r²SCAN's highest saddle over the start, with no zero-point energy or correction for images. Where it has several, those within 0.1 eV of that one were tested too, and some lower ones, as where its prefactor is large. Its rate adds the waiting time over any of them that lengthens the wait by a quarter or more in some method. An untested one may still be the slowest. A rate is along that one way, and counts no time in any minimum but the start. A hop's end may fall further. A single hop may be undone, so these aren't the activation energies of diffusion. Climbing-image nudged elastic bands (NEBs) ran towards the likeliest neighbouring minima. A saddle was sought at each hump, and any that converged was relaxed down both sides, until saddles, or NEBs with no hump, joined the two ends, or a few rounds had run. The lowest hops found are given, with each sort of end in turn. Rates are from harmonic transition-state theory with quantum modes and no thermal expansion, times Skodje and Truhlar's tunnelling factor for a parabolic barrier. A prefactor is one saddle's rate divided by exp(−barrier/kT), so it includes the zero-point energy, which the barrier leaves out. Every method's rate has r²SCAN's prefactor, in which any other mode within 15 cm⁻¹ of zero counts as 15. The modes are the whole cell's, at the lower cutoff. Structures and charges are r²SCAN's. A way that was still unjoined after a few rounds of NEBs was dropped, unless those put it under every joined hop, in which case more were run. In, Ga and Zn count as bonded to O, F or N within 2.65, 2.35 and 2.5 Å, and to Cl within 0.35 more. Two anions are bonded within 2.1 Å, or 2.3 with Cl. A metal's count of O leaves out an added O₂. Its bond to O is broken or made if it passes that length by 0.15 Å on both sides.", "film's_making": "The film is modelled by 8 cubic, periodic and stoichiometric cells of 168 atoms, with no surface and no hydrogen of their own. A learned potential cooled each from a melt, at 10 K/ps from 1,900 to 700 K, in a swollen box that it then released, which left it less dense, with wider voids. r²SCAN relaxed the cells to zero pressure, though a cube keeps a shear stress of about 1 GPa, and aged them: it put a vacancy (neutral, and +2) or a proton at each O, or a hydride beside each metal atom, relaxed, undid that and relaxed again, and kept any form that was over 0.04 eV lower with no O–O or metal–metal bond. A wider search can still find lower ones. A sputtered or ALD film isn't made so, and its structure may differ.", "known_errors": "At 14 sites of seven such defects in two compositions, r²SCAN's search was repeated with about twice the starts and paths. Two, of F and Cl in an O's place, found lower starts and hadn't ended. Of the others' 14 lowest barriers, eight stayed within 0.05 eV, and six fell, by 3 to 23%, so a lower hop is often missed. Converged again in cells four times as large, in r²SCAN at the lower cutoff, 13 barriers moved by 0.06 eV (root mean square; 4% of their mean), and one of them by about 20%. Another, which moves 26 atoms, didn't converge there. At the same structures, 94 r²SCAN barriers, none of them O₂'s, differed in VASP by 0.05 eV (root mean square; 4% of their mean), and the oxide ion's by 9%. Against the RPA at the same structures, 131 barriers of F, Cl, N₂ and the oxide ion differed by 8% in r²SCAN, 4% in HSE06, 5% in DD-PBE0 and 14% in HISS (root mean squares, over their mean of 1.3 eV). These defects' prefactors weren't tested, and nor was the harmonic approximation.", "lab_check": "We know of no measured barrier or rate that is surely this defect's, so these values are unchecked.", "cell": {"atoms": "In24 Ga24 Zn24 O96", "side_Å": 13.77, "film's_density_g/cm³": 4.75}, "site": "cell 5, site 161, an O that was chosen at random, apart from its cell's others", "charges": [{"charge": "−1", "start": {"it_is": "a fluoride ion", "its_anions": [{"atom": "F", "its_metals_(and_how_many_O_each_has)": "In at 2.26 Å (5 O), In at 2.27 Å (5 O)", "Bader_charge_e": -0.81}]}, "search": "21 relaxations at neighbouring places, 24 NEBs and 29 saddles, some of which may be the same", "hops": [{"hop": "F moves to another place", "its_move_Å": 4.03, "its_metals": {"kept": "In", "lost": "In", "gained": "Zn"}, "saddles_on_the_way": 1, "film's_change": {"furthest_move": "F by 4.03 Å", "move_over_0.5_Å": "1 F, 1 In and 2 O", "bonds_broken": "1 In–O and 1 Zn–O", "bonds_made": "1 In–O"}, "saddle": {"its_unstable_mode_moves_most": "F", "its_anions": [{"atom": "F", "its_metals_(and_how_many_O_each_has)": "In at 2.07 Å (5 O), In at 2.23 Å (4 O)", "Bader_charge_e": -0.8}], "atoms_within_3.5_Å_of_the_moving_F_xyz": "F 0.00 0.00 0.00; In 0.58 1.19 -1.60; In 0.22 -1.32 1.79; O -1.69 -0.38 1.69; O 2.41 0.33 -1.07; O -1.22 2.41 -0.57; In -1.84 1.65 1.31; O 2.22 -0.95 1.50; O -1.15 0.38 -2.60; Zn 2.83 -1.37 -0.33; Zn -3.14 -0.81 0.31", "imaginary_wavenumber_cm⁻¹": 97}, "end": {"it_is": "a fluoride ion", "its_anions": [{"atom": "F", "its_metals_(and_how_many_O_each_has)": "In at 2.09 Å (5 O), Zn at 2.15 Å (3 O)", "Bader_charge_e": -0.8}]}, "end_over_the_start_eV": {"r²SCAN": 0.75, "HSE06": 0.75, "DD-PBE0": 0.76, "HISS": 0.79, "HSE06, relaxed": 0.75}, "barrier_eV": {"r²SCAN": 1.22, "HSE06": 1.27, "DD-PBE0": 1.29, "HISS": 1.33, "HSE06, relaxed": 1.26}, "barrier's_range_across_methods": {"eV": 0.11, "percent_of_their_mean": 9}, "zero-point_change_eV": 0.01, "rates": {"100 °C": {"prefactor_THz": 1.3, "log10_of_the_rate_per_second": {"r²SCAN": -4.4, "HSE06": -5.0, "DD-PBE0": -5.3, "HISS": -5.8, "HSE06, relaxed": -5.0}, "range_in_decades": 1.5}, "250 °C": {"prefactor_THz": 1.4, "log10_of_the_rate_per_second": {"r²SCAN": 0.4, "HSE06": -0.1, "DD-PBE0": -0.3, "HISS": -0.7, "HSE06, relaxed": 0.0}, "range_in_decades": 1.1}, "400 °C": {"prefactor_THz": 1.4, "log10_of_the_rate_per_second": {"r²SCAN": 3.0, "HSE06": 2.7, "DD-PBE0": 2.5, "HISS": 2.2, "HSE06, relaxed": 2.7}, "range_in_decades": 0.8}}}, {"hop": "F moves to another place", "its_move_Å": 3.35, "its_metals": {"kept": "none", "lost": "In2", "gained": "Ga2"}, "saddles_on_the_way": 1, "film's_change": {"furthest_move": "F by 3.35 Å", "move_over_0.5_Å": "1 F, 3 O, 1 Zn and 2 In", "bonds_broken": "1 In–O, 1 Ga–O and 1 Zn–O", "bonds_made": "2 In–O and 1 Zn–O"}, "saddle": {"its_unstable_mode_moves_most": "F", "its_anions": [{"atom": "F", "its_metals_(and_how_many_O_each_has)": "Ga at 1.90 Å (3 O), Ga at 2.07 Å (4 O)", "Bader_charge_e": -0.81}], "atoms_within_3.5_Å_of_the_moving_F_xyz": "F 0.00 0.00 0.00; Ga 0.86 1.64 0.40; Ga 0.47 -1.40 -1.44; O 1.35 -2.16 -0.03; O -0.65 -0.17 -2.52; O -0.26 2.58 -0.65; O 0.30 1.65 2.11; In -1.49 0.64 2.49; Zn 0.14 -2.84 1.35; O -0.93 -2.62 -1.56; O 2.64 1.86 0.20; O -0.61 -1.53 2.79; In -1.25 1.81 -2.43", "imaginary_wavenumber_cm⁻¹": 39}, "end": {"it_is": "a fluoride ion", "its_anions": [{"atom": "F", "its_metals_(and_how_many_O_each_has)": "Ga at 1.87 Å (3 O), Ga at 2.00 Å (4 O)", "Bader_charge_e": -0.8}]}, "end_over_the_start_eV": {"r²SCAN": 1.2, "HSE06": 1.17, "DD-PBE0": 1.17, "HISS": 1.24, "HSE06, relaxed": 1.12}, "barrier_eV": {"r²SCAN": 1.43, "HSE06": 1.44, "DD-PBE0": 1.51, "HISS": 1.61}, "barrier's_range_across_methods": {"eV": 0.18, "percent_of_their_mean": 12}, "zero-point_change_eV": -0.03, "rates": {"100 °C": {"prefactor_THz": 81.0, "log10_of_the_rate_per_second": {"r²SCAN": -5.4, "HSE06": -5.5, "DD-PBE0": -6.5, "HISS": -7.8}, "range_in_decades": 2.4}, "250 °C": {"prefactor_THz": 76.0, "log10_of_the_rate_per_second": {"r²SCAN": 0.1, "HSE06": 0.0, "DD-PBE0": -0.7, "HISS": -1.6}, "range_in_decades": 1.7}, "400 °C": {"prefactor_THz": 75.0, "log10_of_the_rate_per_second": {"r²SCAN": 3.2, "HSE06": 3.1, "DD-PBE0": 2.6, "HISS": 1.8}, "range_in_decades": 1.3}}, "notes": ["At the saddle, a run in relaxed HSE06 failed."]}], "barriers_of_the_other_hops_that_were_found,_in_r²SCAN_at_the_lower_cutoff_eV": [1.47, 1.48, 1.61, 2.15]}], "note_on_the_runs": "A run of rough relaxations has up to four, with the time of all and the steps of the longest.", "run_times": ["rough r²SCAN relaxations of a search, in our DFT code, 6 runs (169 atoms): 166 to 3,023 s each on 4 vCPUs (AMD EPYC, Intel Xeon).", "rough r²SCAN bands, with their saddles and descents, in our DFT code, 24 runs (169 atoms): 335 to 5,336 s each on 4 vCPUs (AMD EPYC, Intel Xeon).", "r²SCAN saddle search and single point, in our DFT code, 2 runs (169 atoms): 646 to 773 s each on 8 vCPUs (Intel Xeon).", "single points in HSE06, DD-PBE0, HISS, with the search for lower states, in our DFT code, 3 runs (169 atoms): 42 to 85 s each on one H100.", "HSE06 saddle search and single point, in our DFT code (169 atoms): 41 s on one H100.", "r²SCAN relaxation and single point, in our DFT code, 2 runs (169 atoms): 424 to 494 s each on 8 vCPUs (Intel Xeon).", "single points in HSE06, DD-PBE0, HISS, with the search for lower states, in our DFT code (169 atoms): 2,297 s on 16 vCPUs (Intel Xeon).", "HSE06 relaxation and single point, in our DFT code, 2 runs (169 atoms): 29 to 30 s each on one H100.", "the whole cell's rough r²SCAN force constants, by finite differences, in our DFT code, 3 runs (169 atoms): 234 to 257 s each on one H100."]}